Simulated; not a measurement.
{"formula": "RbCaPbF7", "space_group": "Cmcm", "property": "effective masses", "method": {"name": "r²SCAN without spin–orbit coupling or phonons, as the bare bands' conductivity masses, averaged over each edge's carriers at 300 K", "program": "The DFT code and BoltzTraP2 26.3.1", "known_error": "We have no test on bands as narrow as its holes', whose masses depend strongly on the functional, and whose real carriers often hop as small polarons, while in our tests the electrons' masses of 12 semiconductors were 8% off HSE06's."}, "notes": ["A carrier's mass is the harmonic mean over directions.", "The distance to the next band is the least at one k-point, among the states within 0.1 eV of the edge.", "Spin–orbit coupling on its heavy atoms can change the masses markedly.", "Values are capped at 50 mₑ. A heavier mass is only rough, and the interpolation's noise can make it far too light.", "Coordinates of k are in the reciprocal axes of the conventional cell.", "The remaining notes are on the crystal's structure and ground state.", "The gap of a halide in r²SCAN is typically 25 to 35% too narrow, by our tests."], "structure": {"cell": {"a": 6.943, "b": 11.219, "c": 8.642}, "sites": [["Rb", "4a", 0, 0, 0], ["Ca", "4c", 0, 0.3103, 0.25], ["Pb", "4c", 0, 0.6974, 0.25], ["F", "4c", 0, 0.5104, 0.25], ["F", "8f", 0, 0.2919, 0.5093], ["F", "8g", 0.1789, 0.8547, 0.25], ["F", "8g", 0.2015, 0.1441, 0.25]], "relaxed_in": "r²SCAN", "starting_structure": "a guess, made by putting other elements into another crystal's structure, and relaxing or resizing it with learned potentials"}, "values": {"electron_mass_mₑ": 0.96, "electron_masses_by_direction_mₑ": {"along a": 0.83, "along c": 1.0, "along b": 1.0}, "electron_density_of_states_mass_mₑ": 0.92, "effective_density_of_conduction_states_at_300_K_per_cm3": 2.2e+19, "conduction_bottom_at": "Γ", "distance_to_the_next_conduction_band_eV": 0.26, "hole_mass_mₑ": 16, "hole_masses_by_direction_mₑ": {"along b": 8.0, "along a": 17, "along c": "over 50"}, "hole_density_of_states_mass_mₑ": 18, "effective_density_of_valence_states_at_300_K_per_cm3": 1.9e+21, "valence_top_at": "zone-boundary point k = (0, 1, 0)", "distance_to_the_next_valence_band_eV": 0.0}, "ground_state": {"method": "r²SCAN", "program": "dft", "energy_above_hull_meV_per_atom": 0, "magnetic_order": "none"}, "notes_on_the_results": {"notes": ["Holes, whose edge lies at the zone-boundary point k = (0, 1, 0): 8.00 mₑ along b, 17.1 along a and 890 along c, with a harmonic mean of 16.3. Their density-of-states mass, with all bands and valleys, is 17.7 mₑ. Two bands meet at the edge, to within 5 meV."]}, "run_times": {"this_property": ["r²SCAN single point with band energies, 5 runs (20 atoms, 36 k-points): from 9 s (bands at 36 k-points) to 64 s (bands at 320 k-points) on 16 vCPUs (Intel Xeon), summing to 3.0 min.", "BoltzTraP2, band interpolation and Boltzmann transport (20 atoms, 8 bands, 205 irreducible k-points): 3 s on 4 vCPUs (AMD EPYC).", "Together these used 48 vCPU-minutes."]}}